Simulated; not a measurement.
{"property": "local vibrational modes of a defect", "host": "monoclinic ZrO₂", "formula": "ZrO2", "defect": "N on a site of O paired with N on a site of O", "symbol": "N_O–N_O", "charge": "+3", "space_group_of_the_host": "P2_1/c", "series": ["Local modes of N on a site of O paired with another defect, in monoclinic ZrO₂", "Local modes of N_O–N_O in monoclinic ZrO₂, by charge", "Local modes of N_O–N_O(+3) across hosts"], "method": "Every value is calculated by DFT, and not measured, in the plane-wave PAW program VASP 6.6.1, and is in the meta-GGA r²SCAN unless it's under another method's name. The cell has 72 sites, on the lattice of r²SCAN in our DFT code, with one mean-value k-point, a cutoff of 500 eV and the PAW files N_GW_new, O_GW_new and Zr_sv_GW. Its charge has a uniform background, and its forces no correction for that. Each run began with a rough one in PBEsol, from neutral atoms, whose mismatch in charge can set off a BRMIX warning there. The form and spin that it starts from were the lowest at this charge in HSE06, in a search of many sites, shapes and spins in our DFT code, on an earlier build, in which this charge is stable for some Fermi levels. That leaves out states whose carrier spreads into the host's bands. Such a search misses a lower form in about 4% of cases. r²SCAN relaxed that start, and moved each light atom (N#2 and N#1) by ±0.02 Å along three axes. The other force constants began as the perfect supercell's in r²SCAN, with guessed springs for new bonds. Those that a local mode needs were then calculated, by further moves along it, until at least 95% of it lay along calculated moves. That analysis is by our own code. To compare methods, the screened hybrid HSE06 and the GGAs PBEsol and RPBE were each set to relax the defect in that cell, and to move it there along the highest of those modes, up to three (only the highest of a degenerate set), allowing for a small change in their shape. All keep that one lattice. Each method's own would change its values. There is no dispersion term, spin–orbit coupling, temperature or zero-point expansion of the lattice.", "lab_check": "For modes of heavier atoms, r²SCAN passed a check against 45 measured lines in semiconductors, with none in an oxide. It found no mode for one. Its harmonic values of the rest were 2.0% off on average and 9% at worst, and its changes between defects in one host were 8% off, with the right sign in 269 of the 270 that were over 3%. HSE06 was about 2% off, and PBEsol and RPBE 3 to 4% too low. Over both H and heavier atoms, 45 isotope shifts were 4.6% off. Most of the measured lines were read in abstracts, reviews and tables, and no mode in a gap of the host's bands was among them.", "known_error": "In 95 defects in oxides, nitrides and other crystals with wide gaps, a cell of about twice this size changed local modes by 0.5% on average and 2.6% at most, but for one that relaxed otherwise. A 2×2×2 k-mesh changed those of about 120 defects by 0.2% on average and 3% at most. Harder PAW files at 950 eV changed 115 defects' modes by 0.5% on average and 7% at most. Moving every atom changed three defects' by at most 0.2%. A mode near a band's edge can count as local in one cell and not in another, and one can be missed if it's weakly localised, above all in a gap, or if it lies mostly on a displaced neighbour. Under 1,000 cm⁻¹ HSE06's values, which come from its forces, are now and then rough. ", "definitions": "A local mode here lies outside the perfect crystal's phonon bands (over 1% above their top, or in a gap and 2.5% clear of them), and has at least 30% of its kinetic energy on the light atoms and their neighbours. The defect's other atoms may have modes of their own, which are given apart, and only where they were calculated and lie over 2% above the bands. The point group is that of the atoms within about 3 Å of the defect, to 0.05 Å. Modes that it makes degenerate are given as one, at their mean, since the cell's shape and its k-points can split them, and can lower the point group too. Wavenumbers are harmonic unless they're called anharmonic, and are for each element's commonest isotope. Whether a mode shows in infrared absorption or Raman scattering isn't calculated. A light atom's force constants and own wavenumbers are with every other atom held, along its three principal axes, and aren't lines of a spectrum. Its quartiles are those of the wavenumbers among which its kinetic energy along that axis is shared once all atoms move. Inside the host's bands these are rough, since they rest mostly on the perfect crystal's force constants, and are no sharp lines. A small v is a vacancy.", "notes": ["In its shape's description a list of an atom's neighbours stops at twelve, so more can lie within its range of lengths."], "structure_in_r²SCAN": {"shape": "One N lies 0.97 Å from a 3-fold site of O, with 1 N at 1.17 Å, 4 Zr at 2.38 to 2.99 Å and 7 O at 2.50 to 2.99 Å. One N lies between the sites, with 1 N at 1.17 Å, 3 Zr at 2.30 to 2.91 Å and 5 O at 2.59 to 2.87 Å. A 3-fold site of O is empty, 2.16 Å from the N and 1.02 Å from the N. Those two atoms are 1.17 Å apart.", "point_group": "C1", "atoms_Å": {"N#1": "0.000 0.000 0.000", "N#2": "0.235 -1.123 0.240", "Zr#3": "2.272 -0.437 -0.570", "Zr#4": "-1.096 2.218 0.051", "Zr#5": "-1.188 -3.155 -0.072", "Zr#6": "-0.626 -0.153 -2.795", "Zr#7": "1.547 -2.736 2.269"}, "largest_force_left_eV/Å": 0.008}, "electrons_in_r²SCAN": {"net_spin_μB": 1, "moments_in_the_atoms'_spheres_μB": {"N#1": 0.27, "N#2": 0.26, "Zr#3": 0.06}, "least_gap_within_one_spin_at_the_k_point_eV": 1.61, "energies_of_other_net_spins_above_it_unrelaxed_eV": {"3 μB": 3.29}}, "top_of_the_host's_phonon_bands_in_r²SCAN": "806 cm⁻¹, from the force constants of a perfect cell of 144 sites. Those lack the long-range field of the longest longitudinal optical waves, which may lie higher, or in a gap. Without that field a gap among the optical bands can also close, and a mode in it then isn't listed.", "local_modes": [{"r²SCAN_wavenumber_cm⁻¹": 1898, "degeneracy": 1, "lies": "135% above the host's phonon bands", "motion": "It mainly stretches N#2–N#1.", "shares_of_its_kinetic_energy": {"N#1": 0.5, "N#2": 0.5}, "moves_for_a_longest_of_1": {"N#1": "-0.22 0.95 -0.21", "N#2": "0.19 -0.96 0.20"}, "changes_of_bonds_with_those_moves": {"N#1–N#2": 2.0, "N#2–Zr#3": 0.19, "N#2–Zr#5": -0.64, "N#2–Zr#7": -0.76, "N#1–Zr#3": 0.34, "N#1–Zr#4": -0.95, "N#1–Zr#6": -0.2}, "isotopes_in_r²SCAN": [{"change": "¹⁵N in place of ¹⁴N at N#2 and N#1", "wavenumber_cm⁻¹": 1834, "shift_cm⁻¹": -64.1}], "by_method_cm⁻¹": {"r²SCAN": 1898, "HSE06": 1995, "PBEsol": 1848, "RPBE": 1836}, "methods'_range_as_%_of_their_mean": 8.4}], "light_atoms_in_r²SCAN": [{"atom": "N#2", "neighbours_Å": {"N#1": 1.172, "Zr#3": 2.298, "Zr#5": 2.5, "Zr#7": 2.905}, "principal_axes": [{"axis": "-0.19 0.96 -0.20", "force_constant_eV/Å²": 93.6, "own_wavenumber_cm⁻¹": 1348, "quartiles_cm⁻¹": [190, 640, 1900]}, {"axis": "0.93 0.11 -0.36", "force_constant_eV/Å²": 9.38, "own_wavenumber_cm⁻¹": 427, "quartiles_cm⁻¹": [400, 430, 460]}, {"axis": "0.32 0.26 0.91", "force_constant_eV/Å²": 4.83, "own_wavenumber_cm⁻¹": 306, "quartiles_cm⁻¹": [230, 280, 360]}]}, {"atom": "N#1", "neighbours_Å": {"N#2": 1.172, "Zr#3": 2.383, "Zr#4": 2.474, "Zr#6": 2.869}, "principal_axes": [{"axis": "-0.22 0.95 -0.20", "force_constant_eV/Å²": 94.1, "own_wavenumber_cm⁻¹": 1352, "quartiles_cm⁻¹": [190, 1900, 1900]}, {"axis": "0.27 0.26 0.93", "force_constant_eV/Å²": 7.08, "own_wavenumber_cm⁻¹": 371, "quartiles_cm⁻¹": [290, 380, 420]}, {"axis": "0.94 0.15 -0.32", "force_constant_eV/Å²": 5.3, "own_wavenumber_cm⁻¹": 321, "quartiles_cm⁻¹": [280, 310, 340]}]}], "bonds_by_method_Å": {"N#1–N#2": {"r²SCAN": 1.172, "HSE06": 1.164, "PBEsol": 1.181, "RPBE": 1.184}}, "host_crystal": {"primitive_cell_Å": ["5.1534 0.0000 -0.0098", "0.0000 5.2249 0.0000", "-0.8617 0.0000 5.2606"], "supercell_matrices": {"72 sites": [[-1, 1, 1], [-1, -1, 1], [1, 0, 2]]}}, "run_times": ["r²SCAN relaxation, force constants and local modes, in VASP, in the small cell (72 atoms): 3,436 s on 16 vCPUs (AMD EPYC).", "HSE06 relaxation and displacements, in VASP, in the small cell (72 atoms): 5,143 s on 32 vCPUs (AMD EPYC).", "PBEsol relaxation and displacements, in VASP, in the small cell (72 atoms): 1,206 s on 16 vCPUs (AMD EPYC).", "RPBE relaxation and displacements, in VASP, in the small cell (72 atoms): 928 s on 16 vCPUs (AMD EPYC).", "r²SCAN single point at another spin, in VASP, in the small cell (72 atoms): 238 s on 16 vCPUs (AMD EPYC)."]}